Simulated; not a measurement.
{"material": "amorphous Al₄₂Si₄₁Ta₁₇ oxide", "family": "silicate, aluminate and oxynitride glasses", "design": {"Al": 42, "Mg": 0, "Sr": 0, "La": 0, "Y": 0, "Sc": 0, "Ta": 17, "Ti": 0, "nitrogen": 0}, "nominal_atomic_percent": {"Al": 14.61, "Si": 14.26, "Ta": 5.91, "O": 65.22}, "method": "One small cell of this glass, which a learned potential quenched from the melt. r²SCAN in the DFT code relaxed the atoms without spin, in a cell whose volume the potential had set, and HSE06 was run on the result. A gap lies between a cell's highest filled and lowest empty levels at Γ, so tail and defect states count. The formation energy is from the elements' crystals and O₂ and N₂ molecules, with no correction. The quench is many orders of magnitude faster than any real melt's, and the glass has no hydrogen or pores, so a deposited film may be denser or lighter. This composition may crystallise or unmix when it is really melted.", "check_against_measurements": "None of these values has been checked against measurements.", "atoms_in_the_cell": {"Al": 12, "O": 50, "Si": 11, "Ta": 4}, "shows_crystalline_order": false, "formation_energy_ev_per_atom": -3.013, "r2scan_gap_ev": 4.484, "hse06_gap_ev": 5.687, "relaxation": {"converged": true, "steps": 8, "energy_change_ev": -0.116, "largest_force_left_ev_per_angstrom": 0.024}, "structure_from_the_learned_potential": {"cubic_cell_side_angstrom": 10.302, "positions_angstrom": {"Al": [[2.751, 1.046, 6.568], [7.626, 8.33, 7.865], [8.002, 9.042, 4.854], [4.232, 0.333, 2.035], [2.359, 3.526, 5.656], [9.798, 10.146, 7.575], [9.96, 4.693, 9.215], [6.29, 0.962, 0.424], [4.515, 5.908, 4.991], [6.425, 6.249, 0.086], [1.456, 9.276, 5.306], [2.608, 3.652, 8.759]], "O": [[3.415, 7.879, 8.663], [3.732, 2.595, 9.51], [7.352, 7.662, 9.752], [6.5, 2.588, 4.287], [4.521, 0.391, 0.244], [6.893, 10.274, 4.382], [8.54, 9.36, 6.541], [1.353, 10.125, 3.808], [5.995, 9.033, 7.639], [1.814, 0.923, 10.024], [9.385, 8.814, 3.826], [3.153, 5.266, 8.802], [9.496, 8.471, 1.17], [1.327, 7.797, 2.751], [6.534, 3.196, 7.354], [9.681, 5.603, 0.326], [3.179, 9.623, 5.817], [7.281, 5.799, 1.518], [0.956, 3.416, 9.485], [7.096, 7.551, 4.814], [3.041, 1.423, 2.537], [5.867, 1.062, 2.206], [9.863, 1.833, 0.753], [2.271, 6.799, 0.486], [6.281, 4.933, 9.296], [3.931, 4.267, 5.413], [2.314, 2.805, 7.244], [7.467, 10.042, 0.44], [8.791, 5.479, 5.334], [9.099, 9.024, 8.86], [6.14, 5.231, 5.378], [0.289, 5.606, 7.846], [9.513, 6.383, 2.801], [1.252, 4.762, 5.253], [0.594, 2.316, 3.065], [0.982, 0.016, 6.652], [3.94, 8.953, 2.287], [8.39, 1.488, 2.834], [7.62, 6.718, 7.218], [8.607, 3.774, 8.771], [3.473, 0.281, 8.102], [4.265, 7.187, 6.119], [4.716, 6.702, 0.369], [4.486, 1.712, 6.114], [9.002, 3.904, 2.228], [6.648, 2.342, 9.846], [3.818, 6.259, 3.427], [9.915, 1.277, 8.514], [2.204, 1.936, 4.982], [0.928, 7.637, 5.668]], "Si": [[8.393, 8.816, 0.052], [3.426, 6.581, 9.649], [7.032, 3.581, 8.903], [7.393, 6.258, 5.697], [1.786, 1.325, 3.52], [3.379, 1.043, 9.538], [6.944, 1.249, 3.458], [8.833, 5.422, 1.677], [0.457, 1.825, 9.734], [9.978, 7.919, 2.647], [9.546, 2.406, 2.216]], "Ta": [[0.166, 5.989, 6.053], [3.037, 7.359, 2.145], [4.232, 8.713, 7.187], [5.551, 3.135, 5.802]]}}, "structure_relaxed_by_dft": {"cubic_cell_side_angstrom": 10.302, "positions_angstrom": {"Al": [[2.748, 1.035, 6.566], [7.641, 8.308, 7.865], [8.006, 9.031, 4.854], [4.199, 0.353, 2.012], [2.373, 3.527, 5.645], [9.789, 10.147, 7.577], [9.942, 4.68, 9.184], [6.309, 0.981, 0.437], [4.549, 5.924, 4.986], [6.408, 6.265, 0.144], [1.458, 9.264, 5.326], [2.6, 3.663, 8.756]], "O": [[3.473, 7.874, 8.701], [3.745, 2.614, 9.482], [7.321, 7.672, 9.755], [6.526, 2.57, 4.308], [4.522, 0.416, 0.233], [6.895, 10.265, 4.389], [8.547, 9.356, 6.536], [1.344, 10.121, 3.832], [6.0, 9.002, 7.588], [1.827, 0.934, 9.991], [9.387, 8.769, 3.831], [3.168, 5.275, 8.792], [9.467, 8.452, 1.178], [1.349, 7.796, 2.733], [6.481, 3.209, 7.393], [9.635, 5.579, 0.292], [3.196, 9.626, 5.807], [7.289, 5.852, 1.564], [0.956, 3.417, 9.489], [7.083, 7.552, 4.817], [2.993, 1.427, 2.512], [5.842, 1.059, 2.223], [9.86, 1.837, 0.748], [2.247, 6.783, 0.488], [6.27, 4.965, 9.334], [3.949, 4.279, 5.412], [2.303, 2.818, 7.235], [7.472, 10.05, 0.436], [8.817, 5.505, 5.304], [9.09, 9.015, 8.861], [6.164, 5.234, 5.391], [0.307, 5.564, 7.803], [9.567, 6.356, 2.783], [1.289, 4.769, 5.189], [0.552, 2.305, 3.092], [0.984, 0.025, 6.66], [3.92, 8.971, 2.271], [8.368, 1.445, 2.796], [7.696, 6.702, 7.215], [8.585, 3.776, 8.732], [3.5, 0.281, 8.089], [4.282, 7.173, 6.153], [4.674, 6.691, 0.454], [4.47, 1.756, 6.118], [8.953, 3.894, 2.215], [6.664, 2.383, 9.901], [3.835, 6.272, 3.428], [9.912, 1.274, 8.519], [2.212, 1.936, 4.968], [0.925, 7.637, 5.721]], "Si": [[8.379, 8.808, 0.045], [3.419, 6.567, 9.68], [7.013, 3.61, 8.924], [7.416, 6.265, 5.694], [1.753, 1.317, 3.523], [3.391, 1.067, 9.515], [6.936, 1.234, 3.468], [8.831, 5.418, 1.673], [0.459, 1.823, 9.73], [9.986, 7.905, 2.634], [9.516, 2.406, 2.208]], "Ta": [[0.189, 5.961, 6.022], [3.064, 7.358, 2.132], [4.234, 8.698, 7.199], [5.564, 3.148, 5.81]]}}, "run_times": ["a learned potential's quench at 7 K/ps in LAMMPS, 4 melts to a run, 4 runs (399 to 400 atoms): 3,252 to 3,328 s each on 4 vCPUs (AMD EPYC).", "a learned potential's quench of 6 small cells in LAMMPS (78 atoms): 196 s on 4 vCPUs (AMD EPYC).", "r²SCAN relaxation, 6 runs (77 to 80 atoms): 27 to 79 s each on 16 vCPUs (Intel Xeon).", "r²SCAN single point, 6 runs (77 to 80 atoms): 9 to 16 s each on 16 vCPUs (Intel Xeon).", "HSE06 single point, 6 runs (77 to 80 atoms): 23 to 40 s each on 16 vCPUs (Intel Xeon)."]}